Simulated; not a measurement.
{"series": "Local modes of C_O–La_Zr(-1) across hosts", "what_changes": "the host", "about": "These values are gathered from the members' own records, and the series may have further members that aren't given here. A pair of members is compared in the methods that have both. The methods disagree on it if two put it in opposite orders, each by more than any stated margin, and it's otherwise too close to tell if one is within that margin. Signs are counted likewise. A percentage is null where the mean size is within the margin. Agreement between methods doesn't show that they're right.", "quantities": [{"quantity": "the harmonic wavenumber of the highest local vibrational mode of the defect's light atoms and their neighbours, in cm⁻¹", "methods_and_checks": ["Plane-wave PAW DFT in VASP, by finite displacements, in cells of 64 to 224 sites. Each method relaxes the defect itself, on one fixed lattice. A mode counts as local only outside the host's phonon bands, so a defect with none may still vibrate faster than one whose mode lies in a gap between them. Another method's value is for the mode that is highest in r²SCAN, though it may not be that method's own highest. It's r²SCAN's value times their ratio, which may be from a smaller cell or fewer k-points. A small v is a vacancy. For modes of heavier atoms, r²SCAN passed a check against 45 measured lines in semiconductors, with none in an oxide. It found no mode for one. Its harmonic values of the rest were 2.0% off on average and 9% at worst, and its changes between defects in one host were 8% off, with the right sign in 269 of the 270 that were over 3%. HSE06 was about 2% off, and PBEsol and RPBE 3 to 4% too low."], "members": [{"member": "Hf₀.₅Zr₀.₅O₂ in hafnia's polar orthorhombic form, with Hf and Zr in alternate (001) planes", "note": "In r²SCAN it lies 11% above the host's phonon bands. The light atom with the largest share is C (86%), which is nearest to O at 1.56 Å and Hf at 2.12 Å.", "r²SCAN": 866.0, "HSE06": 873.0, "PBEsol": 843.0, "RPBE": 853.0}, {"member": "monoclinic ZrO₂", "note": "In r²SCAN it lies 7% above the host's phonon bands. The light atom with the largest share is C (81%), which is nearest to O at 1.53 Å and Zr at 2.09 Å.", "r²SCAN": 865.0, "HSE06": 872.0, "PBEsol": 849.0, "RPBE": 852.0}], "agreement": {"margin": 10.0, "all methods": {"on_each_member's_sign": {"agree": 2, "disagree": 0}, "on_each_pair's_order": {"agree": 0, "disagree": 0, "too_close_to_tell": 1}}, "HSE06 against r²SCAN": {"on_each_member's_sign": {"agree": 2, "disagree": 0}, "on_each_pair's_order": {"agree": 0, "disagree": 0, "too_close_to_tell": 1}, "mean_difference": 7.0, "mean_absolute_difference_as_percent_of_the_mean_size": 0.8, "mean_absolute_difference_in_changes_between_members_as_percent_of_their_mean_size": null}, "PBEsol against r²SCAN": {"on_each_member's_sign": {"agree": 2, "disagree": 0}, "on_each_pair's_order": {"agree": 0, "disagree": 0, "too_close_to_tell": 1}, "mean_difference": -19.5, "mean_absolute_difference_as_percent_of_the_mean_size": 2.3, "mean_absolute_difference_in_changes_between_members_as_percent_of_their_mean_size": null}, "RPBE against r²SCAN": {"on_each_member's_sign": {"agree": 2, "disagree": 0}, "on_each_pair's_order": {"agree": 0, "disagree": 0, "too_close_to_tell": 1}, "mean_difference": -13.0, "mean_absolute_difference_as_percent_of_the_mean_size": 1.5, "mean_absolute_difference_in_changes_between_members_as_percent_of_their_mean_size": null}}}]}